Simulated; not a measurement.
{"property": "nucleation of a metal on a surface: a small cluster, flat against heaped", "metal": "Sb", "atoms": 2, "substrate": "bare rutile TiO₂(110)", "series": ["Sb clusters on bare rutile TiO₂(110), by the number of atoms", "Clusters of 2 atoms on bare rutile TiO₂(110), by the metal", "Clusters of 2 Sb atoms, by the substrate"], "slab": "The slab was cut from the bulk crystal, with 3 trilayers, of which the lowest is held. Its back has split water, which stands in for the crystal below. Its cell has 126 atoms. Binding on this face swings with the number of layers. The slab's highest filled level lies in its lower half, about 0.3 eV inside the upper half's gap.", "method": "Plane-wave PAW DFT, with a dipole correction, a 2×2 k-mesh and 0.03 eV of Gaussian smearing, from which the energies are extrapolated to none. r²SCAN+rVV10 (cutoff 570 eV) chose the structures. PBEsol (510 eV) and rev-vdW-DF2 (510 eV) relaxed those again wherever they give a value, with no wider search. All are on r²SCAN+rVV10's lattice. HSE06+D3(BJ) (510 eV) gives single points on r²SCAN+rVV10's structures. In the DFT code each final energy had a search for lower electronic states with collinear spins, which doesn't try every magnetic order. There is no spin–orbit, zero-point or thermal term, and no vibrations were calculated. The free atom is in each method's lowest state, which needn't be the real atom's.", "search": "The learned potentials PET-MAD-S v1.6.0 and PET-OMat-S v1.0.0 (with D3) and a third one relaxed 350 random, grown and altered starts, and any that split or came within 4.3 Å of its periodic image was dropped. r²SCAN+rVV10 at 450 eV on a 1×1 k-mesh shifted off Γ began to relax 13 of their low structures, and went on with 8, of which 4 had the full settings. A potential also chose some of the relaxations' steps, but every structure here ends on DFT's own forces (at most 0.06 eV/Å, or 0.08 in the other relaxed methods).", "definitions": "A cluster is heaped if an atom sits on top of others, or stands over 1.2 Å above one and clearly further from the slab, so an upright one counts. Any other is called flat, and can be tilted, puckered or even three-dimensional. Either may be a saddle. One under which a bond of the slab has parted counts apart, as reacted. Reactions, alloying and defects weren't searched for. But for their difference, the energies are of the lower of flat and heaped, and a positive binding is a gain.", "known_errors": "This method missed our own marks against measurements. In r²SCAN+rVV10, dimers' binding on metals had a median error of 47% (0.09 eV; always guessing the measured median gives 34%), too strong in 6 of 14, with the right sign in 10 of 11 changes over 0.1 eV. Lone atoms' binding, nearly all on metals, had a median error of 26% (0.53 eV; always guessing the measured median gives 15%), too strong in 21 of 26, with the right sign in 48 of 62 changes over 0.1 eV. Whether the flat cluster of six is the lower gave the observed wetting in 50 of 59 pairs, and wrongly said 'wets' in 9 and 'does not wet' in 0, while guessing that metals alone are wetted gets 50. No nitride, silica or passivated face was among these. A search of twice the effort from another seed, on 25 random pairs of this sort, ended over 0.1 eV lower for 8 of 129 structures and as much higher for 1 (by at most 1.2 eV, or 11% of that one's binding against free atoms). It found 6 forms that the first hadn't, and missed 3. With a denser mesh (and a metal one layer thicker) or a wider sheet, the binding per atom of 12 clusters of four against free atoms moved by at most 0.09 eV (2%). Heaped less flat moved by at most 0.11 eV (10% of its mean size), but for one case whose new search missed the lowest heap, by 2.0 eV.", "doubts": ["Some of these results are doubtful; see the notes after them."], "energies_eV": {"heaped less flat, for the whole cluster (positive if flat is lower)": {"r²SCAN+rVV10": 0.64, "PBEsol": 0.54, "rev-vdW-DF2": 0.52, "HSE06+D3(BJ)": 0.78}, "binding per atom, against lone adatoms": {"r²SCAN+rVV10": 0.67, "PBEsol": 0.54, "rev-vdW-DF2": 0.55, "HSE06+D3(BJ)": 1.34}, "binding of the last atom, against a lone adatom": {"r²SCAN+rVV10": 1.34, "PBEsol": 1.08, "rev-vdW-DF2": 1.11, "HSE06+D3(BJ)": 2.69}, "binding per atom, against free atoms": {"r²SCAN+rVV10": 1.98, "PBEsol": 2.15, "rev-vdW-DF2": 2.13, "HSE06+D3(BJ)": 2.14}}, "agreement_on_the_sign": {"heaped less flat, for the whole cluster (positive if flat is lower)": "all 4 methods agree", "binding per atom, against lone adatoms": "all 4 methods agree"}, "structures_in_r²SCAN+rVV10": {"surface_cell_ang": [[10.97, 0.0], [3.31, 10.46]], "flat": {"shape": "a line", "raised_atoms": 0, "distances_between_neighbours_ang": [2.61], "each_atom's_nearest_in_the_slab_ang": ["O 2.07", "Ti 2.85"], "heights_over_the_clean_slab's_highest_atom_but_H_ang": [1.98, 1.74], "largest_move_of_a_slab_atom_but_H_ang": 0.32, "bader_charge_e": 0.4, "atoms'_Hirshfeld_moments_muB": [0.0, 0.0], "moment_of_the_cell_muB": 0.0, "highest_filled_and_lowest_empty_level_on_the_mesh_from_the_vacuum_eV": [-5.97, -4.96], "binding_within_the_cluster_lifted_off_and_frozen_eV": 2.71, "binding_of_that_frozen_cluster_to_the_slab_eV": 1.24, "distance_to_its_periodic_image_ang": 9.7, "atoms_from_its_middle_ang": ["Sb -0.77 1.05 0.12", "Sb 0.77 -1.05 -0.12"], "nearest_slab_atoms_ang": ["O -1.15 1.58 -1.84", "Ti 0.71 -0.97 -2.97"]}, "heaped": {"shape": "a line", "raised_atoms": 1, "distances_between_neighbours_ang": [2.47], "each_atom's_nearest_in_the_slab_ang": ["O 4.92", "Ti 3.19, O 3.43, O 3.50, O 3.52, O 3.55, O 3.60"], "heights_over_the_clean_slab's_highest_atom_but_H_ang": [4.11, 1.79], "largest_move_of_a_slab_atom_but_H_ang": 0.04, "bader_charge_e": 0.11, "atoms'_Hirshfeld_moments_muB": [0.0, 0.0], "moment_of_the_cell_muB": 0.0, "highest_filled_and_lowest_empty_level_on_the_mesh_from_the_vacuum_eV": [-6.11, -4.75], "binding_within_the_cluster_lifted_off_and_frozen_eV": 2.82, "binding_of_that_frozen_cluster_to_the_slab_eV": 0.49, "distance_to_its_periodic_image_ang": 10.4, "atoms_from_its_middle_ang": ["Sb 0.43 0.02 1.16", "Sb -0.43 -0.02 -1.16"], "nearest_slab_atoms_ang": ["Ti -0.60 0.03 -4.34", "O 1.33 -0.08 -4.10", "O -0.12 1.89 -4.08", "O -1.08 -1.84 -4.10", "O 1.29 -2.56 -2.94", "O -2.52 0.13 -4.08"]}}, "states_in_HSE06+D3(BJ)": {"flat": {"moment_of_the_cell_muB": 0.0, "highest_filled_and_lowest_empty_level_on_the_mesh_from_the_vacuum_eV": [-6.11, -4.56]}, "heaped": {"moment_of_the_cell_muB": 0.0, "highest_filled_and_lowest_empty_level_on_the_mesh_from_the_vacuum_eV": [-6.3, -4.34]}, "clean slab": {"band_edges_from_the_vacuum_on_a_2x2_mesh_through_Gamma_eV": [-8.27, -4.88]}, "D3's_part_of_heaped_less_flat_which_can_jump_with_coordination_eV": 0.32}, "lone_adatom": {"binding_against_the_free_atom_eV": {"r²SCAN+rVV10": 1.3, "PBEsol": 1.61, "rev-vdW-DF2": 1.58, "HSE06+D3(BJ)": 0.8}, "in_r²SCAN+rVV10": {"each_atom's_nearest_in_the_slab_ang": ["O 1.97, O 1.97"], "heights_over_the_clean_slab's_highest_atom_but_H_ang": [1.48], "largest_move_of_a_slab_atom_but_H_ang": 0.47, "bader_charge_e": 1.31, "atoms'_Hirshfeld_moments_muB": [0.8], "moment_of_the_cell_muB": 1.5, "work_function_eV": 4.06}}, "free_atom's_unpaired_electrons": {"r²SCAN+rVV10": 3.0, "PBEsol": 3.0, "rev-vdW-DF2": 3.0, "HSE06+D3(BJ)": 3.0}, "clean_slab_in_r²SCAN+rVV10": {"band_edges_from_the_vacuum_on_a_2x2_mesh_through_Gamma_eV": [-7.53, -5.3]}, "notes_on_the_results": {"doubts": ["The program questioned the state or energy of the lone adatom in HSE06+D3(BJ) (gap_may_close, unconfirmed_state)."]}, "run_times": ["relaxations with a learned potential, and not DFT, 5 runs (127 to 128 atoms): 2 to 18 s each on one shared H100.", "search for a cluster's structures on the learned potential PET-MAD-S v1.6.0, 2 runs (127 to 128 atoms): 259 to 803 s each on 8 vCPUs (Intel Xeon).", "search for a cluster's structures on the learned potential PET-OMat-S v1.0.0, 2 runs (127 to 128 atoms): 163 to 676 s each on 8 vCPUs (AMD EPYC, Intel Xeon).", "r²SCAN+rVV10 points of a first look at a cluster, in the DFT code, 10 runs (127 to 128 atoms): 13 to 16 s each on one H100.", "r²SCAN+rVV10 points of a first look at a cluster (first steps chosen on PET-MAD-S v1.6.0, corrected to them), in the DFT code, 6 runs (127 to 128 atoms): 23 to 30 s each on one H100.", "r²SCAN+rVV10 points of a first look at a cluster (first steps chosen on PET-OMat-S v1.0.0, corrected to them), in the DFT code, 5 runs (127 to 128 atoms): 20 to 25 s each on one H100.", "r²SCAN+rVV10 points that relax a cluster, in the DFT code, 2 runs (128 atoms): 13 to 14 s each on one H100.", "r²SCAN+rVV10 points that relax a cluster (first steps chosen on PET-OMat-S v1.0.0, corrected to them), in the DFT code, 4 runs (127 to 128 atoms): 16 to 50 s each on one H100.", "r²SCAN+rVV10 points that relax a cluster (first steps chosen on PET-MAD-S v1.6.0, corrected to them), in the DFT code, 3 runs (127 to 128 atoms): 18 to 75 s each on one H100.", "r²SCAN+rVV10 points that relax a cluster, with the search for lower states, in the DFT code, 2 runs (128 atoms): 47 to 48 s each on one H100.", "r²SCAN+rVV10 points that relax a cluster, with the search for lower states (first steps chosen on PET-OMat-S v1.0.0, corrected to them), in the DFT code, 2 runs (127 to 128 atoms): 45 to 142 s each on one H100.", "r²SCAN+rVV10 points that relax a cluster, with the search for lower states (first steps chosen on PET-MAD-S v1.6.0, corrected to them), in the DFT code (128 atoms): 46 s on one H100.", "PBEsol points that relax a cluster, with the search for lower states, in the DFT code (128 atoms): 22 s on one H100.", "rev-vdW-DF2 points that relax a cluster, with the search for lower states, in the DFT code (128 atoms): 27 s on one H100.", "HSE06+D3(BJ) single point of a cluster on its slab, with the search for lower states, in the DFT code, 3 runs (127 to 128 atoms): 127 to 441 s each on one H100.", "r²SCAN+rVV10 single points of a cluster lifted off its slab, with the search for lower states, in the DFT code, 2 runs (2 atoms): 12 s each on one H100.", "PBEsol points that relax a cluster, with the search for lower states (first steps chosen on PET-OMat-S v1.0.0, corrected to them), in the DFT code, 2 runs (127 to 128 atoms): 29 to 43 s each on one H100.", "rev-vdW-DF2 points that relax a cluster, with the search for lower states (first steps chosen on PET-OMat-S v1.0.0, corrected to them), in the DFT code, 2 runs (127 to 128 atoms): 49 to 62 s each on one H100.", "r²SCAN+rVV10 relaxation of a clean slab (126 atoms): 274 s on 16 vCPUs (AMD EPYC).", "test of whether clusters break a slab's bonds, on the learned potential PET-MAD-S v1.6.0 (130 atoms): 262 s on 4 vCPUs (AMD EPYC).", "test of whether clusters break a slab's bonds, on the learned potential PET-OMat-S v1.0.0 (130 atoms): 151 s on 4 vCPUs (Intel Xeon).", "drawing of a cluster's random starts, 14 runs (127 to 132 atoms): 2 to 5 s each on 4 vCPUs (AMD EPYC, Intel Xeon).", "PBEsol relaxation of a clean slab, 2 runs (126 atoms): 44 to 120 s each on 16 vCPUs (AMD EPYC).", "rev-vdW-DF2 relaxation of a clean slab, 2 runs (126 atoms): 45 to 141 s each on 16 vCPUs (AMD EPYC).", "r²SCAN+rVV10 single point of a clean slab, with the search for lower states, in the DFT code (126 atoms): 204 s on 16 vCPUs (AMD EPYC).", "r²SCAN+rVV10 states of a free atom in the DFT code (1 atoms): 58 s on 8 vCPUs (AMD EPYC).", "r²SCAN+rVV10 single point of a clean slab, for its band edges, in the DFT code (126 atoms): 11 s on one H200.", "PBEsol single point of a clean slab, with the search for lower states, in the DFT code (126 atoms): 107 s on 16 vCPUs (AMD EPYC).", "PBEsol states of a free atom in the DFT code (1 atoms): 46 s on 8 vCPUs (Intel Xeon).", "rev-vdW-DF2 single point of a clean slab, with the search for lower states, in the DFT code (126 atoms): 108 s on 16 vCPUs (AMD EPYC).", "rev-vdW-DF2 states of a free atom in the DFT code (1 atoms): 109 s on 8 vCPUs (Intel Xeon).", "HSE06+D3(BJ) single point of a clean slab, with the search for lower states, in the DFT code (126 atoms): 60 s on one H200.", "HSE06+D3(BJ) states of a free atom in the DFT code (1 atoms): 38 s on 8 vCPUs (Intel Xeon).", "HSE06+D3(BJ) single point of a clean slab, for its band edges, in the DFT code (126 atoms): 9 s on one H200."]}